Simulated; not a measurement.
{"film": "amorphous In–Ga–Zn oxide (In:Ga:Zn = 2:1:3)", "defect": "one added F", "series": "Added F atoms in amorphous In–Ga–Zn oxide (In:Ga:Zn = 2:1:3), from site to site", "method": "Plane-wave PAW DFT in our DFT code, at the one k-point (¼, ¼, ¼) and at the film's own fixed lattice. r²SCAN found the structures, with the middle of a smooth cutoff at 330 eV in the searches and then at 540 eV. HSE06, DD-PBE0 and HISS are single points at those structures, at 510 eV. DD-PBE0 has 1/ε∞ = 0.26 of exact exchange, by the film's calculated ε∞, and HISS is a double range-separated hybrid. An even number of electrons was relaxed without spin, and then tested for a lower magnetic state in r²SCAN, but not in the hybrids. \"HSE06, relaxed\" is no single point, but has each structure converged again in HSE06. At each charge DFT relaxed starting structures about the site. Where a first round of those gave a form of the wanted sort, with an even number of electrons, a learned potential proposed more. The lowest form of that sort was taken, which needn't be the lowest in the cell. Where hops were searched, it then settled, step by step, into any lower minimum that it reaches with its charge kept, either over less than 0.2 eV or, if that minimum is no hop away, by a way no higher than its lowest hop. The film wasn't annealed about it. Only the ion F⁻ was searched, between the film's atoms or in the place of an O that it pushes out. The first starts lay within about 3.5 Å of the chosen O, and were followed wherever they relaxed to. A hop moves the defect by over 1.5 Å, or changes which anions are bonded to each other. It keeps its charge all the way, and in r²SCAN has a barrier back of at least 0.15 eV. Ways on which the charge leaves for a band weren't aimed at, and don't count. A move of under 2.5 Å counts only if the ion both loses a metal and gains one. Changing places with an O was hardly searched. A hop may only cross the void that it's in, and leaving that can take several times as much, so the lowest doesn't show how mobile it is. A hop's barrier is r²SCAN's highest saddle over the start, with no zero-point energy or correction for images. Where it has several, those within 0.1 eV of that one were tested too, and some lower ones, as where its prefactor is large. Its rate adds the waiting time over any of them that lengthens the wait by a quarter or more in some method. An untested one may still be the slowest. A rate is along that one way, and counts no time in any minimum but the start. A hop's end may fall further. A single hop may be undone, so these aren't the activation energies of diffusion. Climbing-image nudged elastic bands (NEBs) ran towards the likeliest neighbouring minima. A saddle was sought at each hump, and any that converged was relaxed down both sides, until saddles, or NEBs with no hump, joined the two ends, or a few rounds had run. The lowest hops found are given, with each sort of end in turn. Rates are from harmonic transition-state theory with quantum modes and no thermal expansion, times Skodje and Truhlar's tunnelling factor for a parabolic barrier. A prefactor is one saddle's rate divided by exp(−barrier/kT), so it includes the zero-point energy, which the barrier leaves out. Every method's rate has r²SCAN's prefactor, in which any other mode within 15 cm⁻¹ of zero counts as 15. The modes are the whole cell's, at the lower cutoff. Structures and charges are r²SCAN's. A way that was still unjoined after a few rounds of NEBs was dropped, unless those put it under every joined hop, in which case more were run. In, Ga and Zn count as bonded to O, F or N within 2.65, 2.35 and 2.5 Å, and to Cl within 0.35 more. Two anions are bonded within 2.1 Å, or 2.3 with Cl. A metal's count of O leaves out an added O₂. Its bond to O is broken or made if it passes that length by 0.15 Å on both sides.", "film's_making": "The film is modelled by 7 cubic, periodic and stoichiometric cells of 162 atoms, with no surface and no hydrogen of their own. A learned potential cooled each from a melt, at 10 K/ps from 1,900 to 700 K, at no pressure. 3 more of this film's cells were dropped for beginning to crystallise. r²SCAN relaxed the cells to zero pressure, though a cube keeps a shear stress of about 1 GPa, and aged them: it put a vacancy (neutral, and +2) or a proton at each O, or a hydride beside each metal atom, relaxed, undid that and relaxed again, and kept any form that was over 0.04 eV lower with no O–O or metal–metal bond. A wider search can still find lower ones. A sputtered or ALD film isn't made so, and its structure may differ.", "known_errors": "At 14 sites of seven such defects in two compositions, r²SCAN's search was repeated with about twice the starts and paths. Two, of F and Cl in an O's place, found lower starts and hadn't ended. Of the others' 14 lowest barriers, eight stayed within 0.05 eV, and six fell, by 3 to 23%, so a lower hop is often missed. Converged again in cells four times as large, in r²SCAN at the lower cutoff, 13 barriers moved by 0.06 eV (root mean square; 4% of their mean), and one of them by about 20%. Another, which moves 26 atoms, didn't converge there. At the same structures, 94 r²SCAN barriers, none of them O₂'s, differed in VASP by 0.05 eV (root mean square; 4% of their mean), and the oxide ion's by 9%. Against the RPA at the same structures, 131 barriers of F, Cl, N₂ and the oxide ion differed by 8% in r²SCAN, 4% in HSE06, 5% in DD-PBE0 and 14% in HISS (root mean squares, over their mean of 1.3 eV). These defects' prefactors weren't tested, and nor was the harmonic approximation.", "lab_check": "We know of no measured barrier or rate that is surely this defect's, so these values are unchecked.", "cell": {"atoms": "In24 Ga12 Zn36 O90", "side_Å": 12.76, "film's_density_g/cm³": 6.06}, "site": "cell 7, site 161, an O that was chosen at random, apart from its cell's others", "charges": [{"charge": "−1", "start": {"it_is": "a fluoride ion", "its_anions": [{"atom": "F", "its_metals_(and_how_many_O_each_has)": "Zn at 2.08 Å (3 O), Zn at 2.08 Å (4 O), Zn at 2.37 Å (4 O)", "Bader_charge_e": -0.81}]}, "search": "21 relaxations at neighbouring places, 16 NEBs and 20 saddles, some of which may be the same", "hops": [{"hop": "F moves to another place", "its_move_Å": 2.99, "its_metals": {"kept": "none", "lost": "Zn3", "gained": "GaZn"}, "saddles_on_the_way": 1, "film's_change": {"furthest_move": "F by 2.99 Å", "move_over_0.5_Å": "1 F, 2 O and 1 Zn", "bonds_broken": "1 Zn–O", "bonds_made": "2 In–O, 1 Ga–O and 1 Zn–O"}, "saddle": {"its_unstable_mode_moves_most": "F", "its_anions": [{"atom": "F", "its_metals_(and_how_many_O_each_has)": "Zn at 1.98 Å (4 O), Zn at 2.03 Å (4 O), In at 2.51 Å (6 O)", "Bader_charge_e": -0.81}], "atoms_within_3.5_Å_of_the_moving_F_xyz": "F 0.00 0.00 0.00; Zn 1.84 -0.10 -0.73; Zn -2.01 0.30 0.01; O -1.55 0.22 1.95; In 0.67 0.90 2.24; O 2.03 1.39 0.66; O -2.08 -1.02 -1.42; Ga 1.09 -2.30 1.03; O 1.72 -2.12 -0.62; O 1.02 0.31 -2.59; O 1.40 -1.05 2.31; Zn -1.78 -1.72 2.01; O -0.65 -2.95 1.07; Zn -1.50 -2.76 -0.78; In -0.95 -0.34 -3.10; O -2.39 1.88 -1.21", "imaginary_wavenumber_cm⁻¹": 73}, "end": {"it_is": "a fluoride ion", "its_anions": [{"atom": "F", "its_metals_(and_how_many_O_each_has)": "Zn at 1.91 Å (3 O), Ga at 1.96 Å (4 O)", "Bader_charge_e": -0.8}]}, "end_over_the_start_eV": {"r²SCAN": 0.01, "HSE06": 0.12, "DD-PBE0": 0.13, "HISS": 0.25, "HSE06, relaxed": 0.13}, "barrier_eV": {"r²SCAN": 0.55, "HSE06": 0.66, "DD-PBE0": 0.67, "HISS": 0.76, "HSE06, relaxed": 0.66}, "barrier's_range_across_methods": {"eV": 0.21, "percent_of_their_mean": 31}, "zero-point_change_eV": -0.03, "rates": {"100 °C": {"prefactor_THz": 14.0, "log10_of_the_rate_per_second": {"r²SCAN": 5.7, "HSE06": 4.2, "DD-PBE0": 4.1, "HISS": 2.9, "HSE06, relaxed": 4.2}, "range_in_decades": 2.8}, "250 °C": {"prefactor_THz": 13.0, "log10_of_the_rate_per_second": {"r²SCAN": 7.8, "HSE06": 6.7, "DD-PBE0": 6.7, "HISS": 5.8, "HSE06, relaxed": 6.7}, "range_in_decades": 2.0}, "400 °C": {"prefactor_THz": 12.0, "log10_of_the_rate_per_second": {"r²SCAN": 9.0, "HSE06": 8.1, "DD-PBE0": 8.1, "HISS": 7.4, "HSE06, relaxed": 8.1}, "range_in_decades": 1.5}}}, {"hop": "F moves to another place", "its_move_Å": 2.61, "its_metals": {"kept": "Zn", "lost": "Zn2", "gained": "In"}, "saddles_on_the_way": 1, "film's_change": {"furthest_move": "F by 2.60 Å", "move_over_0.5_Å": "1 F, 3 O, 1 Zn and 1 In", "bonds_broken": "2 In–O and 1 Zn–O", "bonds_made": "2 In–O, 1 Ga–O and 2 Zn–O"}, "saddle": {"its_unstable_mode_moves_most": "O", "its_anions": [{"atom": "F", "its_metals_(and_how_many_O_each_has)": "Zn at 2.01 Å (4 O), Zn at 2.08 Å (4 O), In at 2.31 Å (5 O)", "Bader_charge_e": -0.8}], "moving_O's_metals": "Zn at 1.95 Å (4 O), In at 2.01 Å (5 O), In at 2.12 Å (5 O)", "atoms_within_3.5_Å_of_the_moving_O_xyz": "O 0.00 0.00 0.00; Zn 1.46 -1.28 -0.11; In 0.57 1.76 -0.78; In -1.94 0.32 0.80; Zn -1.01 -1.82 -1.47; O 0.08 -2.64 -0.02; O -2.18 1.49 -0.93; O -1.48 -1.06 2.43; O 2.14 -1.24 1.75; O 2.08 2.24 0.85; O -1.56 2.10 1.96; In 0.49 -1.09 3.07; Zn -1.37 -2.76 1.29; O 2.52 -1.40 -1.75; O -2.59 -2.17 -0.38; Zn 2.98 0.62 1.55; O -0.37 -1.23 -3.19; O 2.41 1.75 -1.79; O -0.06 1.78 -3.01", "imaginary_wavenumber_cm⁻¹": 55}, "end": {"it_is": "a fluoride ion", "its_anions": [{"atom": "F", "its_metals_(and_how_many_O_each_has)": "Zn at 2.02 Å (4 O), In at 2.11 Å (4 O)", "Bader_charge_e": -0.79}]}, "end_over_the_start_eV": {"r²SCAN": 0.03, "HSE06": 0.03, "DD-PBE0": 0.03, "HISS": 0.01}, "barrier_eV": {"r²SCAN": 0.58, "HSE06": 0.7, "DD-PBE0": 0.71, "HISS": 0.8, "HSE06, relaxed": 0.7}, "barrier's_range_across_methods": {"eV": 0.22, "percent_of_their_mean": 32}, "zero-point_change_eV": -0.05, "rates": {"100 °C": {"prefactor_THz": 370.0, "log10_of_the_rate_per_second": {"r²SCAN": 6.7, "HSE06": 5.1, "DD-PBE0": 5.0, "HISS": 3.8, "HSE06, relaxed": 5.2}, "range_in_decades": 3.0}, "250 °C": {"prefactor_THz": 330.0, "log10_of_the_rate_per_second": {"r²SCAN": 8.9, "HSE06": 7.7, "DD-PBE0": 7.7, "HISS": 6.8, "HSE06, relaxed": 7.8}, "range_in_decades": 2.1}, "400 °C": {"prefactor_THz": 310.0, "log10_of_the_rate_per_second": {"r²SCAN": 10.2, "HSE06": 9.2, "DD-PBE0": 9.2, "HISS": 8.5, "HSE06, relaxed": 9.3}, "range_in_decades": 1.7}}, "notes": ["At the end, relaxing in HSE06 led to another structure, with a move of 0.7 Å, so that has no value."]}], "barriers_of_the_other_hops_that_were_found,_in_r²SCAN_at_the_lower_cutoff_eV": [0.95, 1.2, 1.82, 1.9, 2.07, 2.27, 2.29]}], "note_on_the_runs": "A run of rough relaxations has up to four, with the time of all and the steps of the longest.", "run_times": ["rough r²SCAN relaxations of a search, in our DFT code, 6 runs (163 atoms): 338 to 1,956 s each on 4 vCPUs (AMD EPYC 9755, Intel Xeon).", "rough r²SCAN bands, with their saddles and descents, in our DFT code, 16 runs (163 atoms): 685 to 5,755 s each on 4 vCPUs (AMD EPYC, AMD EPYC 9755, Intel Xeon).", "r²SCAN saddle search and single point, in our DFT code, 2 runs (163 atoms): 299 to 345 s each on 8 vCPUs (AMD EPYC 9755).", "single points in HSE06, DD-PBE0, HISS, with the search for lower states, in our DFT code, 4 runs (163 atoms): 38 to 60 s each on one H100.", "HSE06 saddle search and single point, in our DFT code, 2 runs (163 atoms): 30 to 41 s each on one H100.", "r²SCAN relaxation and single point, in our DFT code, 2 runs (163 atoms): 199 to 218 s each on 8 vCPUs (AMD EPYC, AMD EPYC 9755).", "HSE06 relaxation and single point, in our DFT code, 2 runs (163 atoms): 22 to 26 s each on one H100.", "the whole cell's rough r²SCAN force constants, by finite differences, in our DFT code, 3 runs (163 atoms): 202 to 233 s each on one H100."]}